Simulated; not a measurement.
{"formula": "SrAc2S4", "space_group": "I-42d", "property": "effective masses", "method": {"name": "r²SCAN+rVV10 without spin–orbit coupling or phonons, as the bare bands' conductivity masses, averaged over each edge's carriers at 300 K", "program": "The DFT code and BoltzTraP2 26.3.1", "known_error": "In our tests against HSE06 with spin–orbit coupling, r²SCAN's mean masses were 8% off for the electrons of 12 semiconductors and 13% off for the holes of nine, which were mostly too light."}, "notes": ["A carrier's mass is the harmonic mean over directions.", "The distance to the next band is the least at one k-point, among the states within 0.1 eV of the edge.", "Spin–orbit coupling on its heavy atoms can change the masses markedly.", "Spin–orbit coupling splits a degenerate valence top, and can make the holes' density-of-states mass lighter.", "Coordinates of k are in the reciprocal axes of the conventional cell.", "The remaining notes are on the crystal's structure and ground state.", "The gap in r²SCAN+rVV10 is typically 20 to 30% too narrow, by our tests."], "structure": {"cell": {"a": 8.993, "c": 8.989}, "sites": [["Sr", "4a", 0, 0, 0], ["Ac", "8d", 0.3693, 0.25, 0.125], ["S", "16e", 0.0747, 0.176, 0.3027]], "relaxed_in": "r²SCAN+rVV10", "starting_structure": "a guess, made by putting other elements into another crystal's structure, and relaxing or resizing it with learned potentials"}, "values": {"electron_mass_mₑ": 0.6, "electron_masses_by_direction_mₑ": {"in the ab plane": 0.72, "along c": 0.45}, "electron_density_of_states_mass_mₑ": 0.6, "effective_density_of_conduction_states_at_300_K_per_cm3": 1.2e+19, "conduction_bottom_at": "Γ", "distance_to_the_next_conduction_band_eV": 0.03, "hole_mass_mₑ": 1.1, "hole_masses_by_direction_mₑ": {"in the ab plane": 1.1, "along c": 1.1}, "hole_density_of_states_mass_mₑ": 2.0, "effective_density_of_valence_states_at_300_K_per_cm3": 7.1e+19, "valence_top_at": "zone-boundary point k = (1, 0, 0)", "distance_to_the_next_valence_band_eV": 0.0}, "ground_state": {"method": "r²SCAN+rVV10", "program": "dft", "energy_above_hull_meV_per_atom": 0, "magnetic_order": "none"}, "notes_on_the_results": {"notes": ["Two bands meet at the valence top, to within 5 meV."]}, "run_times": {"this_property": ["r²SCAN+rVV10 single point with band energies, 6 runs (14 atoms, 3×3×3 k-mesh): from 8 s (bands at 27 k-points) to 2.1 min (bands at 245 k-points) on 16 vCPUs, summing to 6.5 min.", "BoltzTraP2, band interpolation and Boltzmann transport (14 atoms, 9 bands, 454 irreducible k-points): 19 s on 4 vCPUs (Intel Xeon).", "Together these used 1.7 vCPU-hours."]}}